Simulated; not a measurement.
{"formula": "Y2Pd3P", "space_group": "Fmmm", "property": "electric field gradients and quadrupole couplings", "method": {"name": "r²SCAN", "program": "dft", "known_error": "In our tests on 74 crystals, 83 quadrupole couplings of various elements lay typically 10% from the measured ones, and within 25% four times in five, though small ones can be far off."}, "notes": ["The gradients are for atoms at rest. Vzz is the tensor's principal value of largest size. A site's number counts its element's sites in the structure's order."], "caution": "Some of these results are doubtful; see the notes after them.", "structure": {"cell": {"a": 7.347, "b": 8.508, "c": 15.061}, "sites": [["Y", "8f", 0.25, 0.25, 0.25], ["Y", "8g", 0.2436, 0, 0], ["Pd", "8i", 0, 0, 0.178], ["Pd", "16m", 0, 0.2366, 0.4129], ["P", "8i", 0, 0, 0.3341]], "relaxed_in": "r²SCAN", "starting_structure": "a guess, made by putting other elements into a known structure and scaling its cell"}, "values": {"sites": {"Y1": {"Vzz_1e21_V_per_m2": -2.06, "asymmetry": 0.05}, "Y2": {"Vzz_1e21_V_per_m2": -3.58, "asymmetry": 0.22}, "Pd1": {"Vzz_1e21_V_per_m2": null}, "Pd2": {"Vzz_1e21_V_per_m2": null}, "P": {"Vzz_1e21_V_per_m2": -1.88, "asymmetry": 0.03, "Vzz_axis": "along a"}}}, "ground_state": {"method": "r²SCAN", "program": "dft", "energy_above_hull_meV_per_atom": 183, "magnetic_order": "none"}, "notes_on_the_results": {"notes": ["In 10²¹ V/m², Vzz comes out as −11.0 (asymmetry 0.80) at Pd1 and +12.4 (asymmetry 0.84) at Pd2. That isn't given as a value, since it's what is left of large parts that cancel, on which our codes have disagreed.", "By Löwdin's projections, P's p orbital along the axis of Vzz holds 1.39 electrons, and the two across it 1.27 each on average. These counts move charge from anions to cations, so they compare only between sites with like neighbours, and to about 0.03 electron. In our tests an imbalance of under 0.2 electron followed the gradient poorly.", "At Y1 and Y2, a coarser mesh of k-points may change the gradient by up to a quarter, or by 0.04 × 10²¹ V/m² where it is small.", "Where the asymmetry is near 1, Vzz's sign and axis say little."]}, "run_times": {"this_property": ["r²SCAN single point with electric field gradients, 2 runs (12 atoms): 9 s (384 k-points) and 18 s (864 k-points) on 16 vCPUs (AMD EPYC).", "r²SCAN single point (12 atoms, 384 k-points): 20 s on 16 vCPUs (AMD EPYC).", "Together these used 13 vCPU-minutes."]}}